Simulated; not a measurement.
{"stack": "amorphous ZrO₂ on amorphous SiO₂", "model": "The clean cell has 225 atoms and is 11.0 × 11.0 Å in the plane. It repeats 12 Å of amorphous ZrO₂ and 12 Å of amorphous SiO₂, with no vacuum. The periodic stack has 12 Å of amorphous ZrO₂ and 12 Å of amorphous SiO₂, with two abrupt interfaces and no hydrogen. Both glasses were melted and quenched together, with walls to keep their cations from mixing, on the learned potential NEP89, and then annealed on the learned potential PET-MAD, while a restraint kept the layers from polarising along the normal. This one was chosen from 12 that r²SCAN relaxed, by their energies, gaps, built-in fields and odd coordinations. It was made with Hf, of which Zr then replaced all. r²SCAN aged it by keeping whichever of 483 local disturbances lowered it, and relaxed its atoms and its period at a fixed area. It is one model of many possible local structures.", "method": "Plane-wave PAW DFT, with waves that fade out about a cutoff of 510 eV and end at 561, the one k-point (¼, ¼, ¼) and 0.01 eV of Gaussian smearing. The meta-GGA r²SCAN and the screened hybrid HSE06 each relaxed all the atoms, at a fixed lattice. A layer's band edges are calculated apart, in the same functional on a k-mesh, and lined up by the potential at its inner atoms. They are the bulk material's, and lack a thin layer's confinement, though a monolayer's are those of the lone sheet. A crystal's have r²SCAN's shift from spin–orbit coupling, which nothing else has, and a glass's lie in the tails of its bands. The edges of amorphous ZrO₂ are the mean highest filled and lowest empty levels of 6 bulk cells of about 110 atoms. They lie in its bands' tails, lack spin–orbit coupling, and in HSE06 scatter by 0.11 and 0.05 eV. Learned potentials quenched those cells, which were picked from more for a low energy and a wide gap, and DFT relaxed them. The edges of amorphous SiO₂ are the mean highest filled and lowest empty levels of 6 bulk cells of about 110 atoms, less any on an atom that lacks a bond. They lie in its bands' tails, lack spin–orbit coupling, and in HSE06 scatter by 0.03 and 0.02 eV. Learned potentials quenched those cells, which were picked from more for a low energy and a wide gap, and DFT relaxed them.", "known_errors": "Against 36 measured valence offsets at insulators, HSE06 was 0.73 eV off on average (36% of their size), mostly too low. That missed our marks, but beat predicting no change between like cases. Against 21 measured barriers for electrons, counted from either edge of the channel, HSE06 was 0.62 eV off on average (19% of their size). That missed our marks, but beat predicting no change between like cases. Laboratories differ by over 1 eV on several of these pairs, and many samples have an interlayer that these stacks lack. So small an interface with a glass has a dipole of its own: over the unstrained models of SiO₂ on Si(001), HSE06's barrier for holes runs from 3.4 to 4.1 eV, a range of 18%.", "band_offsets": [{"at": "interface 1, amorphous ZrO₂ under amorphous SiO₂", "from": "amorphous ZrO₂", "into": "amorphous SiO₂", "barrier for holes, eV": {"HSE06": 0.78, "HISS": 0.89, "TASK": 0.78, "r²SCAN": 0.66}, "barrier for electrons, eV": {"HSE06": 1.63, "HISS": 1.8, "TASK": 3.04, "r²SCAN": 1.71}}, {"at": "interface 2, amorphous ZrO₂ over amorphous SiO₂", "from": "amorphous ZrO₂", "into": "amorphous SiO₂", "barrier for holes, eV": {"HSE06": 0.46, "HISS": 0.58, "TASK": 0.46, "r²SCAN": 0.37}, "barrier for electrons, eV": {"HSE06": 1.95, "HISS": 2.1, "TASK": 3.36, "r²SCAN": 2.0}}], "layers": [{"material": "amorphous ZrO₂", "heights_angstrom": [0.0, 12.4], "bulk_gap_eV": {"HSE06": 5.06, "HISS": 5.85, "TASK": 4.67, "r²SCAN": 3.99}, "HSE06's slope of an electron's energy along z, eV/nm, by a fit that is drawn towards zero where the sites scatter": 0.17}, {"material": "amorphous SiO₂", "heights_angstrom": [12.4, 24.6], "bulk_gap_eV": {"HSE06": 7.47, "HISS": 8.54, "TASK": 8.5, "r²SCAN": 6.36}, "HSE06's slope of an electron's energy along z, eV/nm, by a fit that is drawn towards zero where the sites scatter": 0.09}], "this_cell's_own_gap_at_its_k_point_eV": {"HSE06": 5.15, "HISS": 5.98, "TASK": 4.71, "r²SCAN": 4.04}, "structure_in_HSE06": {"lattice_angstrom": [[11.0, 0.0, 0.0], [0.0, 11.0, 0.0], [0.0, 0.0, 24.574]], "symbols": ["Zr", "Zr", "Zr", "Zr", "Zr", "Zr", "Zr", "Zr", "Zr", "Zr", "Zr", "Zr", "Zr", "Zr", "Zr", "Zr", "Zr", "Zr", "Zr", "Zr", "Zr", "Zr", "Zr", "Zr", "Zr", "Zr", "Zr", "Zr", "Zr", "Zr", "Zr", "Zr", "Zr", "Zr", "Zr", "Zr", "Zr", "Zr", "Zr", "Zr", "O", "O", "O", "O", "O", "O", "O", "O", "O", "O", "O", "O", "O", "O", "O", "O", "O", "O", "O", "O", "O", "O", "O", "O", "O", "O", "O", "O", "O", "O", "O", "O", "O", "O", "O", "O", "O", "O", "O", "O", "O", "O", "O", "O", "O", "O", "O", "O", "O", "O", "O", "O", "O", "O", "O", "O", "O", "O", "O", "O", "O", "O", "O", "O", "O", "O", "O", "O", "O", "O", "O", "O", "O", "O", "O", "O", "O", "O", "O", "O", "Si", "Si", "Si", "Si", "Si", "Si", "Si", "Si", "Si", "Si", "Si", "Si", "Si", "Si", "Si", "Si", "Si", "Si", "Si", "Si", "Si", "Si", "Si", "Si", "Si", "Si", "Si", "Si", "Si", "Si", "Si", "Si", "Si", "Si", "Si", "O", "O", "O", "O", "O", "O", "O", "O", "O", "O", "O", "O", "O", "O", "O", "O", "O", "O", "O", "O", "O", "O", "O", "O", "O", "O", "O", "O", "O", "O", "O", "O", "O", "O", "O", "O", "O", "O", "O", "O", "O", "O", "O", "O", "O", "O", "O", "O", "O", "O", "O", "O", "O", "O", "O", "O", "O", "O", "O", "O", "O", "O", "O", "O", "O", "O", "O", "O", "O", "O"], "positions_angstrom": [[10.15, 10.76, 9.82], [1.14, 2.02, 5.06], [1.86, 2.24, 8.64], [8.04, 7.38, 0.14], [7.27, 10.11, 1.51], [4.02, 10.35, 9.07], [9.22, 0.39, 6.15], [7.81, 6.03, 9.07], [9.84, 7.33, 6.3], [8.0, 2.87, 10.7], [6.55, 6.23, 5.75], [7.89, 5.0, 3.22], [9.35, 8.29, 3.45], [1.67, 7.42, 8.91], [3.73, 10.48, 3.56], [4.33, 7.61, 0.94], [9.06, 3.66, 6.64], [4.15, 8.38, 6.24], [10.42, 7.65, 11.06], [5.13, 3.99, 9.36], [3.3, 10.78, 0.27], [1.67, 7.67, 3.3], [7.06, 9.36, 11.12], [4.22, 1.66, 11.56], [10.85, 4.63, 9.36], [9.27, 1.91, 3.16], [10.62, 4.66, 1.19], [10.8, 10.38, 1.34], [0.39, 5.03, 4.39], [2.77, 5.17, 6.69], [2.23, 2.14, 2.12], [5.67, 1.97, 2.76], [6.79, 0.97, 8.33], [4.91, 7.36, 9.44], [0.89, 10.12, 7.24], [0.27, 2.62, 12.05], [6.71, 10.1, 4.9], [4.46, 2.2, 6.43], [3.98, 5.07, 3.74], [2.62, 5.07, 11.59], [10.19, 6.54, 18.73], [3.94, 6.28, 21.9], [0.43, 8.91, 9.75], [0.31, 1.86, 13.91], [2.47, 2.92, 17.56], [3.49, 5.89, 13.18], [9.08, 9.26, 10.78], [0.42, 6.14, 14.88], [5.06, 4.62, 14.78], [3.8, 5.78, 10.06], [3.39, 9.31, 15.76], [4.92, 2.47, 16.45], [5.06, 4.83, 17.4], [7.05, 1.27, 0.95], [2.74, 8.79, 4.56], [10.18, 5.33, 6.09], [8.42, 10.76, 20.66], [5.22, 9.73, 13.57], [3.92, 5.94, 24.49], [5.37, 8.49, 22.47], [7.71, 5.87, 14.34], [1.72, 10.3, 23.15], [5.85, 10.81, 2.97], [1.26, 5.52, 8.12], [5.96, 5.5, 3.69], [7.62, 6.57, 18.48], [6.3, 10.95, 22.22], [10.37, 10.59, 18.82], [5.83, 5.75, 8.22], [8.73, 5.88, 1.53], [8.96, 6.63, 12.06], [5.49, 1.57, 13.04], [4.71, 10.17, 5.27], [7.04, 3.7, 0.1], [10.44, 0.07, 24.04], [9.47, 7.8, 14.45], [6.08, 10.44, 9.71], [0.07, 3.03, 8.16], [1.0, 0.4, 8.78], [3.39, 1.29, 9.65], [0.65, 5.9, 2.34], [2.21, 6.01, 4.67], [7.27, 8.2, 13.15], [4.5, 6.3, 5.67], [3.1, 1.81, 24.34], [3.18, 7.02, 7.57], [3.62, 8.38, 20.41], [9.63, 4.16, 14.48], [0.2, 1.52, 2.99], [7.21, 3.82, 15.93], [6.91, 4.6, 10.3], [0.21, 9.13, 3.0], [7.02, 9.07, 18.73], [9.09, 5.49, 16.61], [5.36, 7.31, 14.58], [1.04, 7.53, 22.81], [1.26, 3.91, 5.89], [3.19, 8.5, 9.76], [9.82, 4.16, 3.26], [9.81, 6.5, 9.39], [3.88, 3.89, 5.41], [3.42, 9.28, 1.94], [2.56, 1.04, 3.98], [7.8, 4.33, 22.23], [1.6, 3.53, 3.47], [5.93, 2.87, 7.69], [4.9, 0.55, 7.63], [0.29, 0.19, 5.71], [3.44, 3.68, 8.03], [0.28, 1.43, 17.05], [5.34, 7.35, 17.63], [3.45, 6.71, 2.52], [10.93, 7.14, 4.48], [1.42, 3.54, 10.43], [1.61, 0.29, 1.31], [0.98, 8.66, 15.09], [10.47, 6.18, 21.32], [1.01, 1.89, 22.81], [5.11, 8.73, 8.0], [2.43, 1.64, 6.71], [6.16, 10.39, 18.38], [8.39, 4.78, 15.34], [6.44, 7.55, 18.8], [4.21, 6.22, 17.38], [4.32, 6.04, 14.55], [7.04, 1.17, 13.2], [10.67, 6.61, 22.87], [3.88, 5.15, 23.08], [2.32, 9.35, 14.54], [4.7, 7.57, 21.3], [8.4, 7.05, 13.49], [0.43, 0.36, 22.83], [9.89, 10.21, 20.32], [6.17, 8.66, 14.31], [10.67, 7.23, 20.1], [0.23, 4.56, 14.62], [9.67, 3.1, 19.27], [6.11, 9.73, 23.23], [3.35, 9.95, 17.24], [5.59, 3.92, 16.15], [8.35, 2.86, 21.86], [8.92, 5.73, 18.19], [7.01, 0.51, 20.9], [0.87, 2.94, 17.31], [8.01, 2.39, 0.22], [1.98, 2.82, 23.74], [2.59, 7.89, 19.24], [0.07, 7.59, 14.3], [6.69, 4.63, 23.38], [1.59, 8.71, 23.74], [3.37, 2.01, 16.57], [9.99, 0.66, 17.66], [4.19, 9.29, 12.36], [1.85, 1.42, 14.0], [7.65, 10.84, 15.92], [2.34, 9.1, 18.18], [10.78, 5.39, 23.94], [1.22, 7.58, 19.95], [9.89, 8.6, 20.45], [0.48, 8.07, 7.22], [7.35, 10.86, 12.31], [2.39, 1.89, 12.52], [8.07, 6.77, 7.15], [2.95, 8.69, 13.19], [6.0, 0.3, 19.68], [3.11, 6.51, 18.53], [0.14, 3.46, 18.67], [4.74, 9.84, 17.97], [9.43, 7.48, 23.35], [5.25, 10.27, 24.51], [2.83, 9.7, 7.42], [8.7, 4.33, 18.96], [0.68, 3.86, 16.0], [9.13, 1.8, 18.45], [5.2, 4.23, 22.9], [2.6, 4.12, 23.0], [9.85, 3.71, 11.01], [9.31, 2.83, 1.11], [7.93, 2.39, 12.57], [5.12, 8.32, 11.43], [6.18, 8.18, 5.54], [6.78, 0.28, 17.2], [9.04, 0.16, 2.03], [9.26, 9.09, 5.35], [3.48, 6.3, 15.93], [5.35, 1.71, 4.69], [3.98, 0.9, 1.92], [7.2, 2.09, 21.05], [7.32, 10.67, 6.76], [9.66, 2.88, 20.89], [3.89, 10.57, 11.43], [7.47, 0.89, 14.73], [6.94, 7.59, 9.92], [7.63, 4.43, 5.5], [6.0, 2.2, 10.16], [7.05, 9.37, 15.47], [2.77, 2.16, 15.08], [1.09, 6.26, 10.61], [10.91, 10.92, 21.38], [9.18, 10.9, 16.47], [5.88, 7.18, 20.27], [8.21, 0.61, 4.42], [4.18, 3.39, 2.57], [8.35, 6.66, 4.37], [8.55, 2.08, 23.28], [2.01, 10.85, 14.16], [1.0, 4.34, 13.17], [3.17, 8.64, 24.1], [0.39, 7.81, 12.74], [10.88, 0.94, 11.18], [10.0, 2.36, 5.25], [9.02, 8.75, 1.42], [7.49, 9.36, 24.0], [6.24, 8.03, 1.24], [8.44, 1.09, 9.75], [0.76, 8.74, 0.52], [3.09, 0.52, 17.09], [7.54, 9.14, 3.33], [8.4, 1.85, 7.25], [8.84, 4.25, 8.57], [7.39, 3.03, 3.02], [4.02, 3.64, 11.15], [1.21, 3.29, 0.58], [9.88, 10.35, 7.83], [6.78, 6.16, 23.79]]}, "run_times": ["r²SCAN relaxation (225 atoms): 62 s on 16 vCPUs (AMD EPYC).", "r²SCAN single point with a search for lower states in the DFT code (225 atoms): 164 s on 16 vCPUs (AMD EPYC).", "HSE06 relaxation (225 atoms): 460 s on 16 vCPUs (AMD EPYC).", "HSE06 single point with a search for lower states in the DFT code (225 atoms): 636 s on 32 vCPUs (AMD EPYC).", "HISS single point with a search for lower states in the DFT code (225 atoms): 663 s on 32 vCPUs (AMD EPYC).", "TASK single point with a search for lower states in the DFT code (225 atoms): 143 s on 16 vCPUs (AMD EPYC)."]}